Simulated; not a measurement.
{"title": "Ordered monolayers of R–OH (R = dodecyl) on bare wurtzite ZnO(10-10)", "method": "Plane-wave PAW DFT in VASP 6.6.1, at 0 K with no vibrations. rev-vdW-DF2 relaxed the structures, and r²SCAN+rVV10, optB88-vdW and BEEF-vdW are single points on those. The three vdW-DFs use VASP's recommended PAW datasets at 500 eV, and r²SCAN+rVV10 harder ones at 600 eV. The single points have real-space projectors, a dipole correction and on a metal a finer mesh of k-points than the relaxations. Smearing is Gaussian, of 0.15 eV on a metal and otherwise 0.03, and energies are extrapolated to none. At each density, rigid molecules with extended chains were packed from random starts, the learned potential PET-MAD-S with D3 relaxed and varied the best of those, and DFT relaxed the lowest few. The free molecule is the lowest of up to four conformers, with its chain extended. A second search on the potential began from the lowest arrangements of the heads and their protons that it had found with ethyl tails.", "known_errors": "This kind of calculation missed our marks against measured monolayers, each of which was compared at its measured density, or else at the one with the lowest energy per molecule. For 33 layers the change of work function was off by 0.5 to 0.6 eV (69 to 87%, by the functional), mostly too negative, which is about as poor as guessing one value. Only 8 of those were measured from a clean face, and there rev-vdW-DF2 was off by 0.4 eV (56%). The tilts of 22 were off by 23° (109%), mostly too large. The thicknesses of 13 were off by 18%, and the densities of 18 by 19%, both mostly too small. The energies are unchecked. A second, harder search of 55 random layers found a packing over 0.1 eV lower for 3 of them, by up to 0.3 eV (16%). It moved their changes of work function, which depend strongly on the packing, by about 0.14 eV (12%) on average, and by up to 1.6 eV. Finer k-points moved 16 layers' energies by at most 0.02 eV (0.3% on average). The layer is a perfect crystal with at most three molecules in its cell, on a flat face. So small a cell can space the heads unevenly, which overstates a layer's crowding. A real layer has disordered chains, domains and pinholes, and may rebuild the face, as thiolates do on Cu, Ag and Au by binding adatoms. The search started from the stated form of the head, with acidic protons free to move, so another form may be lower. No barrier to forming the layer, or to its falling apart, was calculated. The energies leave out the entropy that a gas loses on binding, and any solvent, so they don't by themselves say which density forms. ", "face": {"name": "bare wurtzite ZnO(10-10)", "made": "The slab was cut from the bulk crystal, with 4 bilayers, of which the lowest 2 are held. Its back is bare and relaxed. It keeps the lattice constants of r²SCAN+rVV10, and was relaxed again in each layer's own cell."}, "molecule": {"formula": "C₁₂H₂₆O", "smiles": "OCCCCCCCCCCCC", "R": "dodecyl"}, "equation": "R–OH → RO* + H*", "notation": "* marks what is on the face, and a negative energy is downhill from the clean face and the gas. The H* is on one of the face's anions. A tilt is from the face's normal, and the thickness runs from the clean face's highest atom to each molecule's highest, both other than H, and is averaged over the cell's molecules. The change of work function is that of the vacuum level over the face, against that under the slab. It leaves out band bending.", "layers": [{"molecules_per_nm²": 4.47, "area_per_molecule_Å²": 22.3, "molecules_in_the_cell": 3, "k_points": "2×3", "energy_of_the_equation_per_molecule_eV": {"rev-vdW-DF2": -2.27, "r²SCAN+rVV10": -2.4, "optB88-vdW": -2.75, "BEEF-vdW": -1.83}, "energy_per_area_in_rev-vdW-DF2_eV_per_nm²": -10.2, "change_of_work_function_eV": {"rev-vdW-DF2": -0.95, "r²SCAN+rVV10": -0.9, "optB88-vdW": -0.95, "BEEF-vdW": -0.87}, "tilt_of_each_tail_degrees": [39, 40, 40], "thickness_Å": 13.3, "gauche_bonds_within_the_cell's_tails": 0, "each_molecule's_bonds_to_the_face_Å": ["O–Zn 2.01", "O–Zn 1.94", "O–Zn 1.94"], "packings_relaxed_with_the_potential": 473, "DFT's_other_packings_above_it_eV_per_molecule": [0.06, 0.07], "notes_on_the_results": {"doubts": ["Protons moved as it relaxed. In each cell the molecules have given 2 to the face, where by the equation they give 3. The values are of the relaxed structure."]}}, {"molecules_per_nm²": 3.98, "area_per_molecule_Å²": 25.1, "molecules_in_the_cell": 2, "k_points": "2×3", "energy_of_the_equation_per_molecule_eV": {"rev-vdW-DF2": -2.31, "r²SCAN+rVV10": -2.45, "optB88-vdW": -2.79, "BEEF-vdW": -1.89}, "energy_per_area_in_rev-vdW-DF2_eV_per_nm²": -9.2, "change_of_work_function_eV": {"rev-vdW-DF2": -0.99, "r²SCAN+rVV10": -0.95, "optB88-vdW": -0.99, "BEEF-vdW": -0.92}, "tilt_of_each_tail_degrees": [46, 46], "thickness_Å": 12.0, "gauche_bonds_within_the_cell's_tails": 0, "each_molecule's_bonds_to_the_face_Å": ["O–Zn 1.94", "O–Zn 2.03"], "packings_relaxed_with_the_potential": 449, "DFT's_other_packings_above_it_eV_per_molecule": [0.03, 0.15], "notes_on_the_results": {"doubts": ["Protons moved as it relaxed. In each cell the molecules have given 1 to the face, where by the equation they give 2. The values are of the relaxed structure."]}}, {"molecules_per_nm²": 2.98, "area_per_molecule_Å²": 33.5, "molecules_in_the_cell": 1, "k_points": "3×3", "energy_of_the_equation_per_molecule_eV": {"rev-vdW-DF2": -2.29, "r²SCAN+rVV10": -2.45, "optB88-vdW": -2.74, "BEEF-vdW": -1.8}, "energy_per_area_in_rev-vdW-DF2_eV_per_nm²": -6.8, "change_of_work_function_eV": {"rev-vdW-DF2": -0.77, "r²SCAN+rVV10": -0.72, "optB88-vdW": -0.76, "BEEF-vdW": -0.67}, "tilt_of_each_tail_degrees": [59], "thickness_Å": 9.1, "gauche_bonds_within_the_cell's_tails": 0, "each_molecule's_bonds_to_the_face_Å": ["O–Zn 1.94"], "packings_relaxed_with_the_potential": 234, "DFT's_other_packings_above_it_eV_per_molecule": [0.03, 0.17]}], "between_the_densities": {"molecules_per_nm²_with_the_lowest_energy_per_molecule": {"rev-vdW-DF2": 3.98, "r²SCAN+rVV10": 2.98, "optB88-vdW": 3.98, "BEEF-vdW": 3.98}, "one_density_is_within_0.05_eV_of_the_lowest_in_every_method": true, "energy_of_each_added_molecule_eV": {"from 2.98 to 3.98 per nm²": {"rev-vdW-DF2": -2.4, "r²SCAN+rVV10": -2.4, "optB88-vdW": -2.9, "BEEF-vdW": -2.2}, "from 3.98 to 4.47 per nm²": {"rev-vdW-DF2": -2.0, "r²SCAN+rVV10": -2.0, "optB88-vdW": -2.5, "BEEF-vdW": -1.4}}, "note": "An added molecule's energy is a small difference between two layers, which magnifies their errors several times."}, "structure_of_one_layer": {"molecules_per_nm²": 4.47, "cell_Å": [[12.903, 0.0, 0.0], [0.0, 5.196, 0.0], [0.0, 0.0, 48.0]], "atoms_Å": ["Zn 1.61 0.16 1.34 held", "O 1.61 1.97 1.00 held", "Zn 12.90 2.58 1.82 held", "O 12.90 4.54 1.96 held", "Zn -0.00 5.18 3.88 held", "O 0.00 1.94 3.77 held", "Zn 1.62 2.56 4.68 held", "O 1.61 4.53 4.76 held", "Zn 1.62 5.15 6.65", "O 1.64 1.94 6.58", "Zn 0.03 2.55 7.53", "O 0.01 4.53 7.61", "Zn -0.03 5.14 9.51", "O 12.94 1.93 9.43", "Zn 1.64 2.50 10.55", "O 1.63 4.47 10.46", "Zn 4.83 0.16 1.34 held", "O 4.84 1.97 1.00 held", "Zn 3.22 2.58 1.82 held", "O 3.22 4.54 1.96 held", "Zn 3.22 5.18 3.88 held", "O 3.23 1.94 3.77 held", "Zn 4.84 2.56 4.68 held", "O 4.84 4.53 4.76 held", "Zn 4.84 5.16 6.65", "O 4.85 1.94 6.60", "Zn 3.24 2.53 7.60", "O 3.23 4.53 7.61", "Zn 3.27 5.13 9.49", "O 3.24 1.93 9.49", "Zn 4.85 2.59 10.49", "O 4.84 4.52 10.51", "Zn 8.06 0.16 1.34 held", "O 8.06 1.97 1.00 held", "Zn 6.45 2.58 1.82 held", "O 6.45 4.54 1.96 held", "Zn 6.45 5.18 3.88 held", "O 6.45 1.94 3.77 held", "Zn 8.07 2.56 4.68 held", "O 8.06 4.53 4.76 held", "Zn 8.06 5.15 6.66", "O 8.05 1.94 6.59", "Zn 6.45 2.54 7.61", "O 6.45 4.53 7.62", "Zn 6.40 5.15 9.51", "O 6.47 1.94 9.51", "Zn 8.06 2.50 10.59", "O 8.06 4.48 10.47", "Zn 11.28 0.16 1.34 held", "O 11.29 1.97 1.00 held", "Zn 9.68 2.58 1.82 held", "O 9.67 4.54 1.96 held", "Zn 9.68 5.18 3.88 held", "O 9.68 1.94 3.77 held", "Zn 11.29 2.56 4.68 held", "O 11.29 4.53 4.76 held", "Zn 11.29 5.15 6.66", "O 11.29 1.95 6.60", "Zn 9.65 2.55 7.55", "O 9.67 4.54 7.62", "Zn 9.72 5.15 9.52", "O 9.65 1.93 9.46", "Zn 11.30 2.69 10.09", "O 11.30 4.53 10.48", "O 4.67 1.32 12.04", "C 5.16 1.27 13.39", "C 5.48 2.66 13.92", "C 6.08 2.57 15.33", "C 6.48 3.91 15.94", "C 7.16 3.76 17.30", "C 7.58 5.09 17.93", "C 8.26 4.92 19.29", "C 8.68 6.24 19.93", "C 9.37 6.07 21.29", "C 9.78 7.39 21.94", "C 10.47 7.22 23.29", "C 10.82 8.56 23.95", "H 6.07 0.65 13.41", "H 4.38 0.79 14.02", "H 4.56 3.28 13.93", "H 6.20 3.14 13.24", "H 6.97 1.91 15.30", "H 5.36 2.06 16.01", "H 7.17 4.43 15.24", "H 5.59 4.56 16.03", "H 8.05 3.11 17.20", "H 6.48 3.23 17.99", "H 6.70 5.75 18.04", "H 8.27 5.62 17.24", "H 7.58 4.38 19.98", "H 9.15 4.27 19.18", "H 9.36 6.79 19.25", "H 7.79 6.89 20.05", "H 10.26 5.43 21.17", "H 8.69 5.52 21.97", "H 8.89 8.04 22.06", "H 10.45 7.95 21.25", "H 9.81 6.65 23.97", "H 11.38 6.61 23.17", "H 11.49 9.15 23.30", "H 11.33 8.42 24.91", "H 9.92 9.16 24.12", "O 8.08 1.22 12.04", "C 9.04 1.18 13.09", "C 9.42 2.56 13.63", "C 10.17 2.44 14.96", "C 10.59 3.78 15.57", "C 11.28 3.61 16.93", "C 11.66 4.94 17.59", "C 12.35 4.77 18.94", "C 12.75 6.10 19.58", "C 13.45 5.94 20.93", "C 13.84 7.27 21.57", "C 14.52 7.10 22.93", "C 14.92 8.43 23.57", "H 9.96 0.65 12.76", "H 8.61 0.58 13.92", "H 8.50 3.15 13.77", "H 10.04 3.11 12.88", "H 11.06 1.81 14.82", "H 9.53 1.91 15.68", "H 11.27 4.31 14.87", "H 9.70 4.43 15.68", "H 12.18 2.99 16.81", "H 10.61 3.05 17.60", "H 10.75 5.56 17.71", "H 12.32 5.51 16.91", "H 11.69 4.21 19.63", "H 13.25 4.14 18.81", "H 13.42 6.65 18.89", "H 11.86 6.74 19.70", "H 14.35 5.31 20.81", "H 12.78 5.38 21.62", "H 12.95 7.90 21.68", "H 14.52 7.82 20.89", "H 13.85 6.55 23.61", "H 15.42 6.46 22.81", "H 15.59 9.00 22.91", "H 15.44 8.28 24.53", "H 14.03 9.06 23.76", "O 1.48 1.20 11.97", "C 0.39 1.16 12.89", "C 0.91 1.15 14.32", "C 1.49 2.49 14.76", "C 2.15 2.42 16.13", "C 2.58 3.77 16.69", "C 3.25 3.67 18.06", "C 3.66 5.02 18.64", "C 4.34 4.91 20.00", "C 4.74 6.27 20.59", "C 5.42 6.17 21.96", "C 5.82 7.53 22.53", "C 6.45 7.44 23.92", "H -0.23 0.25 12.69", "H -0.29 2.03 12.75", "H 1.69 0.36 14.38", "H 0.11 0.84 15.01", "H 0.68 3.24 14.77", "H 2.23 2.83 14.01", "H 1.44 1.95 16.85", "H 3.02 1.74 16.09", "H 1.70 4.44 16.76", "H 3.27 4.26 15.97", "H 4.14 3.02 17.98", "H 2.56 3.16 18.76", "H 4.34 5.54 17.93", "H 2.77 5.67 18.73", "H 3.66 4.39 20.71", "H 5.23 4.27 19.92", "H 3.84 6.91 20.68", "H 5.41 6.79 19.89", "H 6.32 5.52 21.88", "H 4.74 5.66 22.67", "H 6.52 8.02 21.83", "H 4.93 8.18 22.57", "H 5.75 7.01 24.65", "H 6.76 8.43 24.29", "H 7.35 6.80 23.90", "H 4.74 5.58 11.57", "H 1.59 5.21 11.27", "H 8.06 5.17 11.28"]}, "run_times": ["rev-vdW-DF2 relaxation of a molecule in VASP, with the learned potential PET-MAD-S choosing the steps, 2 runs (39 atoms): 307 to 348 s each on 32 vCPUs (AMD EPYC).", "single points of a molecule in VASP, in rev-vdW-DF2, optB88-vdW, BEEF-vdW (39 atoms): 486 s on 32 vCPUs (AMD EPYC).", "single points of a molecule in VASP, in r²SCAN+rVV10 (39 atoms): 448 s on 32 vCPUs (AMD EPYC).", "search over packings with the learned potential PET-MAD-S and D3, 12 runs (66 to 181 atoms): 359 to 2,462 s each on 32 vCPUs (AMD EPYC, Intel Xeon).", "rev-vdW-DF2 relaxation in VASP, with the learned potential PET-MAD-S choosing the steps, 12 runs (64 to 181 atoms): 463 to 2,512 s each on 32 vCPUs (AMD EPYC, Intel Xeon).", "single points in VASP, in rev-vdW-DF2, optB88-vdW, BEEF-vdW, 4 runs (64 to 181 atoms): 800 to 2,246 s each on 32 vCPUs (AMD EPYC, Intel Xeon).", "single points in VASP, in r²SCAN+rVV10, 6 runs (32 to 181 atoms): 453 to 2,980 s each on 32 vCPUs (AMD EPYC).", "single points in VASP, in rev-vdW-DF2, with spin, 3 runs (71 to 181 atoms): 565 to 1,256 s each on 32 vCPUs (AMD EPYC, Intel Xeon).", "rev-vdW-DF2 relaxation in VASP, with the learned potential PET-MAD-S choosing the steps, 4 runs (32 to 48 atoms): 479 to 769 s each on 16 vCPUs (AMD EPYC).", "single points in VASP, in rev-vdW-DF2, optB88-vdW, BEEF-vdW, 2 runs (32 to 48 atoms): 850 to 1,390 s each on 16 vCPUs (AMD EPYC).", "search over packings with the learned potential PET-MAD-S and D3, 6 runs (41 to 71 atoms): 109 to 493 s each on 16 vCPUs (AMD EPYC, Intel Xeon)."]}